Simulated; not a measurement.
{"material": "P6₃/mmc Cr₂AlC(0001) on Imma MgB₇(011)", "family": "metals on semiconductors and insulators", "design": {"substrate": "MgB7", "film": "Cr2AlC", "fit": 1}, "method": "One abrupt interface between two stoichiometric slabs in vacuum, at 0 K, with the film strained to the substrate. Indices are on the axes of each space group's standard setting. Each crystal was relaxed beforehand in r²SCAN+rVV10 in VASP. The learned potential PET-MAD ranked its faces and endings, and with D3 chose the arrangement, and but for magnetic metals and some other magnets set the film's thinning and inner displacements and each slab's far face, which DFT holds as they are. r²SCAN+rVV10 in our DFT code (PAW, 480 eV, dipole correction) relaxed up to 6 Å on each side of the interface, and the same atoms of each slab alone, for up to three pairs of endings. The values are those of the pair with the highest work of separation less the cost of its two cuts, which is the potential's less what the bare slabs gain in DFT. Band edges are those of the unstrained bulk crystals in HSE06, plus any spin–orbit shift from r²SCAN in VASP, lined up by the atoms' potentials in each slab's middle, and followed to the interface along any field there.", "check_against_measurements": {"summary": "The barriers were compared with published measurements on 249 pairs, whatever face was measured and with a pair's two barriers related by its measured gap, and were 0.45 eV off for electrons and 0.53 for holes (root mean square), with the largest misses on wide gaps. Their differences between two substrates under one metal beat predicting none, though for electrons only narrowly without the gaps of over 5 eV, but those between two metals on one substrate didn't: they were 0.44 eV off against 0.38, though 70% of those measured at 0.2 eV or more had the right sign. The works were compared with those of 62 pairs, mostly from liquid drops on ceramics or glass and then raised by 28% (the median by which the solid metals' calculated surface energies exceed their liquids' measured surface tensions), and were 0.76 J/m² too high on average, most of all on nitrides, SiC and diamond, and their differences were worse than predicting none (1.04 against 0.54 J/m²). The dipole is unchecked. Where two metals' barriers were calculated to differ by 0.65 eV or more, the measured difference was typically a third of that, so a ranking of metals is the calculation's, and may not hold in real contacts. The 25 electron barriers that were calculated at 0.6 eV or less, with 1.5 eV or more for holes, were 0.5 eV too low on average. About a fifth of the library was added after this comparison: most of its magnets, ordered alloys and semimetals, every crystal of over 24 atoms, and those with Pr, Nd or a noble gas. Eleven electron barriers with those metals, seven of them Cr's, were then 0.77 eV off, or 0.43 without Cr on BN, which was 2.2 eV too low. Three more were stopped unfinished.", "properties": {"electron barrier": {"bar": "missed, with an error in a change of substrate of 0.63 eV, against a bar of 0.40 and 1.31 for predicting no change", "least_change_taken_as_resolved": "0.65 eV"}, "hole barrier": {"bar": "missed, with an error in a change of substrate of 0.80 eV, against a bar of 0.40 and 1.71 for predicting no change", "least_change_taken_as_resolved": "0.8 eV"}}, "failed": {"a barrier's change between two metals on one substrate": "an error of 0.44 eV, against a bar of 0.40 and 0.38 for predicting no change", "work of separation": "an error in a change of 1.04 J/m², against a bar of 0.45 and 0.54 for predicting no change"}}, "known_limit": "Against measurements of liquid metals on crystals with a gap, this method's works of separation did worse than predicting no change. They are those of ideal, clean faces, and can be many times the measured ones, above all on diamond, SiC and nitrides. Our DFT code often warns that a k-mesh, which is shifted off Γ, lacks the crystal's symmetry. For 107 bulk crystals with that warning, the HSE06 gaps were within 0.1 eV of VASP's. Its effect on the slabs is untested.", "warnings": ["Cr₂AlC is taken to have no magnetic order, and so has no spin here, whether or not r²SCAN would give it a moment.", "Only those faces of MgB₇ that have small cells were tried, so it may have one of lower energy.", "Nothing tests how far the two crystals would react in time, or whether this interface could be grown. Other faces, endings or oxygen contents can give very different values."], "caution": "Some of these results are doubtful; see the notes after them.", "substrate": {"formula": "MgB7", "space_group": "Imma", "lattice_lengths_A": [5.954, 10.416, 8.092], "face": "(011)", "cells_in_the_ending": 1, "outer_planes_before_relaxing": "MgB₅, B₄ at 1.1 Å, B at 1.3 Å, B at 2.0 Å", "on_the_relaxed_bare_face": "each element's outermost atom lies at a depth of 0.0 Å for B and 0.2 Å for Mg", "hse06_gap_eV": 2.15, "r2scan_rvv10_gap_without_spin_orbit_coupling_eV": 1.67, "spin_orbit_coupling_included": false, "bare_ionisation_energy_eV": 5.92, "bare_electron_affinity_eV": 3.77}, "film": {"formula": "Cr2AlC", "space_group": "P6_3/mmc", "lattice_lengths_A": [2.824, 2.824, 12.603], "face": "(0001)", "cells_in_the_ending": 1, "outer_planes_before_relaxing": "Cr, C at 1.1 Å, Cr at 2.1 Å", "on_the_relaxed_bare_face": "each element's outermost atom lies at a depth of 0.0 Å for Cr, 1.0 Å for C and 4.3 Å for Al", "note": "The lattice lengths are the unstrained crystal's, and the bare levels the strained film's.", "bare_work_function_eV": 4.8}, "fit": "12 cells of Cr₂AlC(0001) on 2 of MgB₇(011), with [5-4-10] along [1-11], in 78.5 Å² and 288 atoms; the film is strained by −1.3% and −4.0% in the plane and +1.2% along its normal", "values": {"electron_barrier_eV": 0.91, "hole_barrier_eV": 1.24, "work_of_separation_J_per_m2": 4.55, "shortest_distance_across_A": 2.01, "interface_dipole_eV": 0.12}, "standard_errors": {}, "definitions": {"electron_barrier_eV": "The substrate's conduction edge less the Fermi level.", "hole_barrier_eV": "The Fermi level less the substrate's valence edge.", "work_of_separation_J_per_m2": "The energy to part the interface into two relaxed slabs, with the film still strained.", "shortest_distance_across_A": "The shortest distance between an atom of the substrate and one of the film.", "interface_dipole_eV": "How far joining raises the film's levels against the substrate's, from where a common vacuum level puts them."}, "search": ["the learned potential PET-MAD, with D3's dispersion, relaxed 32 placings of 2 pairs of endings, and has a work of separation of 4.35 J/m² for this one", "MgB₇ ends, before relaxing and in one cell of its face, in MgB₅, B₄ at 1.1 Å, B at 1.3 Å, B at 2.0 Å", "Cr₂AlC ends, before relaxing and in one cell of its face, in Cr, C at 1.1 Å, Cr at 2.1 Å"], "other_endings": [], "bonding": "shortest distance across 2.01 Å (Cr–B, the film's atom first); contacts within 1.17 times their covalent radii and 0.7 Å of both atoms' shortest: Cr–B 31.8 per nm² at 2.01–2.58 Å, Cr–Mg 7.6 per nm² at 2.50–2.84 Å", "structure": {"cell_A": [[-2.977, 6.595, 0.0], [-8.932, -6.595, 0.0], [0.0, 0.0, 44.8]], "symbols": "B B Mg B B B B B B B B B B B B Mg Mg B B B B B B B B B B B B Mg B B B B Mg B B B B B B B B B B B B Mg Mg B B B B B B B B B B B B Mg B B B B Mg B B B B B B B B B B B B Mg Mg B B B B B B B B B B B B Mg B B B B Mg B B B B B B B B B B B B Mg Mg B B B B B B B B B B B B Mg B B B B Mg B B B B B B B B B B B B Mg Mg B B B B B B B B B B B B Mg B B B B Mg B B B B B B B B B B B B Mg Mg B B B B B B B B B B B B Mg B B Al Cr C Cr Al Cr C Cr Al Cr C Cr Al Cr C Cr Al Cr C Cr Al Cr C Cr Al Cr C Cr Al Cr C Cr Al Cr C Cr Al Cr C Cr Al Cr C Cr Al Cr C Cr Al Cr C Cr Al Cr C Cr Al Cr C Cr Al Cr C Cr Al Cr C Cr Al Cr C Cr Al Cr C Cr Al Cr C Cr Al Cr C Cr Al Cr C Cr Al Cr C Cr Al Cr C Cr", "substrate_atoms": 192, "positions_from_the_learned_potential_A": [[-2.13, 2.18, 7.26], [-3.83, 2.18, 7.26], [-2.95, 4.42, 7.4], [-4.35, 0.4, 7.3], [-1.6, 0.41, 7.31], [-8.93, -0.61, 7.55], [-8.93, -6.31, 7.84], [-2.98, 1.0, 8.18], [-8.02, -3.61, 8.23], [-9.84, -3.61, 8.23], [-8.93, -2.07, 8.47], [-8.93, -4.88, 9.05], [-7.48, -2.5, 9.51], [-10.38, -2.5, 9.51], [-2.98, 4.87, 9.65], [-10.45, -0.09, 9.6], [-7.42, -0.09, 9.6], [-2.98, 1.47, 9.95], [-1.47, 2.37, 9.9], [-4.49, 2.37, 9.9], [-8.93, -1.79, 10.32], [-8.93, -4.62, 10.89], [-9.85, -3.07, 11.17], [-8.01, -3.07, 11.16], [-2.98, 5.56, 11.25], [-8.93, -0.21, 11.21], [-8.93, -5.96, 11.98], [-10.44, -0.43, 12.1], [-7.43, -0.43, 12.1], [-2.98, 1.88, 12.16], [-3.9, 4.41, 12.25], [-2.05, 4.41, 12.25], [-5.03, 0.48, 13.52], [-0.93, 0.48, 13.52], [-8.93, -3.58, 13.62], [-7.43, -1.27, 13.67], [-10.44, -1.27, 13.67], [-2.98, 4.25, 13.79], [-8.93, -1.45, 14.53], [-2.98, 5.94, 14.54], [-2.05, 1.35, 14.63], [-3.9, 1.35, 14.63], [-2.98, 2.88, 14.86], [-2.98, 0.07, 15.48], [-1.51, 2.5, 15.87], [-4.45, 2.5, 15.87], [-8.93, -3.23, 15.91], [-7.44, -1.67, 16.08], [-10.42, -1.67, 16.08], [-2.98, 6.49, 16.25], [-4.45, 0.77, 16.3], [-1.51, 0.77, 16.3], [-2.98, 3.19, 16.68], [-2.98, 0.38, 17.3], [-3.9, 1.92, 17.54], [-2.05, 1.92, 17.54], [-8.93, -2.68, 17.62], [-2.98, 4.71, 17.64], [-8.93, -0.99, 18.37], [-7.46, -2.06, 18.49], [-10.4, -2.06, 18.49], [-8.93, -6.35, 18.55], [-9.86, -3.82, 18.64], [-8.0, -3.82, 18.64], [-8.0, -1.15, 19.91], [-9.86, -1.15, 19.91], [-2.98, 1.38, 20.01], [-10.4, -2.9, 20.06], [-7.46, -2.9, 20.06], [-8.93, -3.97, 20.18], [-2.99, 3.49, 20.95], [-8.94, -2.29, 20.91], [-10.99, -0.27, 21.0], [-6.88, -0.26, 21.01], [-8.94, -5.33, 21.23], [-2.98, 5.04, 21.87], [-4.5, 0.89, 22.28], [-1.47, 0.88, 22.23], [-2.99, 1.75, 22.29], [-1.52, 3.32, 22.51], [-4.46, 3.32, 22.55], [-8.95, -1.73, 22.57], [-7.43, -0.85, 22.66], [-10.45, -0.83, 22.65], [-8.95, -5.02, 23.03], [-2.95, 5.37, 23.74], [-0.89, 0.3, 23.87], [-5.06, 0.29, 23.93], [-2.94, 2.25, 24.1], [-8.92, -3.42, 24.03], [-2.83, 3.92, 24.82], [-1.43, 2.76, 24.94], [-4.39, 2.76, 24.97], [-9.05, -0.98, 24.55], [-3.79, 0.97, 25.06], [-2.0, 0.99, 25.01], [-8.08, 2.18, 7.26], [-6.8, -4.42, 7.26], [-5.93, -2.18, 7.4], [-10.31, 0.4, 7.3], [-7.55, 0.41, 7.31], [-2.98, -0.61, 7.55], [-5.95, 0.29, 7.84], [-8.93, 1.0, 8.18], [-5.04, 2.99, 8.23], [-6.86, 2.99, 8.23], [-2.98, -2.07, 8.47], [-5.96, 1.72, 9.05], [-4.5, 4.09, 9.51], [-4.43, -2.5, 9.51], [-5.95, -1.73, 9.65], [-4.49, -0.09, 9.6], [-1.47, -0.09, 9.6], [-8.93, 1.47, 9.95], [-7.42, 2.37, 9.9], [-7.47, -4.23, 9.9], [-2.98, -1.79, 10.32], [-5.95, 1.98, 10.89], [-6.87, 3.52, 11.17], [-5.03, 3.52, 11.16], [-5.95, -1.04, 11.25], [-2.98, -0.21, 11.21], [-5.95, 0.64, 11.98], [-4.48, -0.43, 12.1], [-1.47, -0.43, 12.1], [-8.93, 1.88, 12.16], [-6.88, -2.19, 12.25], [-5.03, -2.19, 12.25], [-10.98, 0.48, 13.52], [-6.88, 0.48, 13.52], [-5.95, 3.01, 13.62], [-4.45, 5.32, 13.67], [-4.48, -1.27, 13.67], [-5.95, -2.34, 13.79], [-2.98, -1.45, 14.53], [-5.95, -0.66, 14.54], [-8.0, 1.35, 14.63], [-9.86, 1.35, 14.63], [-5.95, -3.72, 14.86], [-8.93, 0.07, 15.48], [-7.46, 2.5, 15.87], [-7.43, -4.1, 15.87], [-5.95, 3.37, 15.91], [-4.47, 4.93, 16.08], [-4.47, -1.67, 16.08], [-5.95, -0.11, 16.25], [-10.4, 0.77, 16.3], [-7.46, 0.77, 16.3], [-5.95, -3.41, 16.68], [-8.93, 0.38, 17.3], [-6.88, -4.68, 17.54], [-8.0, 1.92, 17.54], [-5.95, 3.92, 17.62], [-5.95, -1.89, 17.64], [-2.98, -0.99, 18.37], [-4.48, 4.53, 18.49], [-4.45, -2.06, 18.49], [-5.95, 0.25, 18.55], [-6.88, 2.78, 18.64], [-5.03, 2.78, 18.64], [-2.05, -1.15, 19.91], [-3.9, -1.15, 19.91], [-8.93, 1.38, 20.01], [-4.45, -2.9, 20.06], [-4.48, 3.69, 20.06], [-5.95, 2.62, 20.18], [-5.94, -3.11, 20.94], [-5.95, 4.3, 20.92], [-5.04, -0.26, 21.02], [-0.93, -0.28, 21.01], [-5.96, 1.28, 21.28], [-5.96, -1.55, 21.86], [-10.44, 0.91, 22.22], [-7.43, 0.89, 22.26], [-8.92, 1.79, 22.26], [-4.45, -3.27, 22.55], [-7.44, -3.27, 22.46], [-2.97, -1.7, 22.56], [-1.46, -0.86, 22.67], [-4.51, -0.85, 22.66], [-5.97, 1.55, 23.14], [-5.98, -1.24, 23.7], [-6.91, 0.28, 23.93], [-11.01, 0.36, 23.86], [-5.95, -4.28, 24.02], [-5.93, 3.04, 24.2], [-5.96, -2.59, 24.81], [-7.5, 2.96, 25.07], [-7.39, -3.61, 24.74], [-3.23, -1.26, 24.62], [-9.97, 1.28, 24.98], [-8.09, 1.12, 25.11], [-3.34, -1.75, 37.54], [-2.67, -0.28, 35.36], [-4.25, -0.47, 34.28], [-3.34, -1.76, 33.17], [-2.67, -0.29, 31.06], [-3.29, -1.72, 28.94], [-4.28, -0.48, 27.84], [-2.73, -0.14, 26.81], [-1.11, -0.1, 37.54], [-9.37, -5.23, 35.36], [-2.01, 1.17, 34.28], [-1.1, -0.11, 33.17], [-9.39, -5.25, 31.05], [-1.09, -0.1, 28.89], [-2.04, 1.25, 27.88], [-9.49, -5.19, 26.68], [-3.84, 3.75, 37.54], [-3.17, 5.21, 35.36], [-4.74, 5.02, 34.28], [-3.83, 3.73, 33.17], [-3.18, 5.19, 31.03], [-3.85, 3.75, 28.86], [-4.77, 5.03, 27.72], [-3.23, 5.2, 26.62], [-3.59, 1.0, 37.54], [-2.92, 2.46, 35.36], [-4.49, 2.27, 34.28], [-3.59, 0.98, 33.17], [-2.93, 2.46, 31.04], [-3.61, 1.0, 28.98], [-4.52, 2.29, 27.84], [-2.98, 2.54, 26.57], [-7.81, -5.05, 37.54], [-7.14, -3.58, 35.36], [-8.71, -3.77, 34.28], [-7.8, -5.06, 33.17], [-7.16, -3.62, 31.08], [-7.85, -5.09, 28.94], [-8.71, -3.78, 27.78], [-7.07, -3.62, 26.76], [-10.54, -1.2, 37.54], [-9.87, 0.27, 35.36], [-11.44, 0.07, 34.28], [-10.53, -1.21, 33.17], [-9.89, 0.23, 31.06], [-10.54, -1.2, 28.86], [-11.45, 0.08, 27.7], [-9.73, 0.34, 26.82], [-1.36, 2.65, 37.54], [-9.62, -2.48, 35.36], [-2.26, 3.92, 34.28], [-1.35, 2.63, 33.17], [-9.63, -2.5, 31.05], [-1.35, 2.67, 28.93], [-2.28, 3.96, 27.76], [-9.67, -2.57, 26.64], [-5.57, -3.4, 37.54], [-4.91, -1.93, 35.36], [-6.48, -2.12, 34.28], [-5.57, -3.41, 33.17], [-4.89, -1.95, 31.09], [-5.57, -3.39, 29.07], [-6.48, -2.12, 27.9], [-4.95, -2.08, 26.79], [-8.3, 0.45, 37.54], [-7.64, 1.91, 35.36], [-9.21, 1.72, 34.28], [-8.3, 0.43, 33.17], [-7.63, 1.89, 31.09], [-8.3, 0.39, 29.03], [-9.2, 1.73, 27.99], [-7.61, 1.93, 26.99], [-8.06, -2.3, 37.54], [-7.39, -0.83, 35.36], [-8.96, -1.02, 34.28], [-8.05, -2.31, 33.17], [-7.39, -0.88, 31.08], [-8.06, -2.33, 28.93], [-8.93, -1.06, 27.83], [-7.35, -0.77, 26.78], [-6.07, 2.1, 37.54], [-5.4, 3.56, 35.36], [-6.98, 3.37, 34.28], [-6.07, 2.08, 33.17], [-5.39, 3.55, 31.07], [-6.03, 2.08, 29.03], [-6.96, 3.4, 27.99], [-5.53, 3.51, 26.62], [-5.82, -0.65, 37.54], [-5.15, 0.82, 35.36], [-6.73, 0.62, 34.28], [-5.82, -0.66, 33.17], [-5.15, 0.79, 31.08], [-5.79, -0.68, 28.99], [-6.71, 0.6, 27.96], [-5.13, 0.87, 26.74]], "relaxed_positions_A": [[-2.13, 2.18, 7.26], [-3.83, 2.18, 7.26], [-2.95, 4.42, 7.4], [-4.35, 0.4, 7.3], [-1.6, 0.41, 7.31], [-8.93, -0.61, 7.55], [-8.93, -6.31, 7.84], [-2.98, 1.0, 8.18], [-8.02, -3.61, 8.23], [-9.84, -3.61, 8.23], [-8.93, -2.07, 8.47], [-8.93, -4.88, 9.05], [-7.48, -2.5, 9.51], [-10.38, -2.5, 9.51], [-2.98, 4.87, 9.65], [-10.45, -0.09, 9.6], [-7.42, -0.09, 9.6], [-2.98, 1.47, 9.95], [-1.47, 2.37, 9.9], [-4.49, 2.37, 9.9], [-8.93, -1.79, 10.32], [-8.93, -4.62, 10.89], [-9.85, -3.07, 11.17], [-8.01, -3.07, 11.16], [-2.98, 5.56, 11.25], [-8.93, -0.21, 11.21], [-8.93, -5.96, 11.98], [-10.44, -0.43, 12.1], [-7.43, -0.43, 12.1], [-2.98, 1.88, 12.16], [-3.9, 4.41, 12.25], [-2.05, 4.41, 12.25], [-5.03, 0.48, 13.52], [-0.93, 0.48, 13.52], [-8.93, -3.58, 13.62], [-7.43, -1.27, 13.67], [-10.44, -1.27, 13.67], [-2.98, 4.25, 13.79], [-8.93, -1.45, 14.53], [-2.98, 5.94, 14.54], [-2.05, 1.35, 14.63], [-3.9, 1.35, 14.63], [-2.98, 2.88, 14.86], [-2.98, 0.07, 15.48], [-1.51, 2.5, 15.87], [-4.45, 2.5, 15.87], [-8.93, -3.23, 15.91], [-7.44, -1.67, 16.08], [-10.42, -1.67, 16.08], [-2.98, 6.49, 16.25], [-4.45, 0.77, 16.3], [-1.51, 0.77, 16.3], [-2.98, 3.19, 16.68], [-2.98, 0.38, 17.3], [-3.9, 1.92, 17.54], [-2.05, 1.92, 17.54], [-8.93, -2.68, 17.62], [-2.98, 4.71, 17.64], [-8.93, -0.99, 18.37], [-7.46, -2.06, 18.49], [-10.4, -2.06, 18.49], [-8.93, -6.35, 18.55], [-9.86, -3.82, 18.64], [-8.0, -3.82, 18.64], [-8.0, -1.15, 19.91], [-9.86, -1.15, 19.91], [-2.98, 1.38, 20.01], [-10.4, -2.9, 20.06], [-7.46, -2.9, 20.06], [-8.93, -3.97, 20.18], [-2.98, 3.51, 20.95], [-8.94, -2.3, 20.91], [-10.98, -0.27, 21.02], [-6.88, -0.27, 21.02], [-8.94, -5.33, 21.25], [-2.98, 5.04, 21.89], [-4.5, 0.88, 22.29], [-1.48, 0.87, 22.27], [-2.99, 1.73, 22.33], [-1.52, 3.31, 22.54], [-4.47, 3.31, 22.58], [-8.94, -1.73, 22.55], [-7.42, -0.87, 22.66], [-10.45, -0.84, 22.66], [-8.95, -5.04, 23.08], [-2.94, 5.34, 23.75], [-0.89, 0.27, 23.92], [-5.07, 0.27, 23.95], [-2.95, 2.22, 24.12], [-8.91, -3.46, 24.11], [-2.81, 3.89, 24.87], [-1.46, 2.7, 24.99], [-4.35, 2.8, 25.0], [-9.03, -1.04, 24.56], [-3.8, 0.92, 25.09], [-2.03, 0.94, 25.05], [-8.08, 2.18, 7.26], [-6.8, -4.42, 7.26], [-5.93, -2.18, 7.4], [-10.31, 0.4, 7.3], [-7.55, 0.41, 7.31], [-2.98, -0.61, 7.55], [-5.95, 0.29, 7.84], [-8.93, 1.0, 8.18], [-5.04, 2.99, 8.23], [-6.86, 2.99, 8.23], [-2.98, -2.07, 8.47], [-5.96, 1.72, 9.05], [-4.5, 4.09, 9.51], [-4.43, -2.5, 9.51], [-5.95, -1.73, 9.65], [-4.49, -0.09, 9.6], [-1.47, -0.09, 9.6], [-8.93, 1.47, 9.95], [-7.42, 2.37, 9.9], [-7.47, -4.23, 9.9], [-2.98, -1.79, 10.32], [-5.95, 1.98, 10.89], [-6.87, 3.52, 11.17], [-5.03, 3.52, 11.16], [-5.95, -1.04, 11.25], [-2.98, -0.21, 11.21], [-5.95, 0.64, 11.98], [-4.48, -0.43, 12.1], [-1.47, -0.43, 12.1], [-8.93, 1.88, 12.16], [-6.88, -2.19, 12.25], [-5.03, -2.19, 12.25], [-10.98, 0.48, 13.52], [-6.88, 0.48, 13.52], [-5.95, 3.01, 13.62], [-4.45, 5.32, 13.67], [-4.48, -1.27, 13.67], [-5.95, -2.34, 13.79], [-2.98, -1.45, 14.53], [-5.95, -0.66, 14.54], [-8.0, 1.35, 14.63], [-9.86, 1.35, 14.63], [-5.95, -3.72, 14.86], [-8.93, 0.07, 15.48], [-7.46, 2.5, 15.87], [-7.43, -4.1, 15.87], [-5.95, 3.37, 15.91], [-4.47, 4.93, 16.08], [-4.47, -1.67, 16.08], [-5.95, -0.11, 16.25], [-10.4, 0.77, 16.3], [-7.46, 0.77, 16.3], [-5.95, -3.41, 16.68], [-8.93, 0.38, 17.3], [-6.88, -4.68, 17.54], [-8.0, 1.92, 17.54], [-5.95, 3.92, 17.62], [-5.95, -1.89, 17.64], [-2.98, -0.99, 18.37], [-4.48, 4.53, 18.49], [-4.45, -2.06, 18.49], [-5.95, 0.25, 18.55], [-6.88, 2.78, 18.64], [-5.03, 2.78, 18.64], [-2.05, -1.15, 19.91], [-3.9, -1.15, 19.91], [-8.93, 1.38, 20.01], [-4.45, -2.9, 20.06], [-4.48, 3.69, 20.06], [-5.95, 2.62, 20.18], [-5.94, -3.08, 20.94], [-5.95, 4.29, 20.91], [-5.03, -0.27, 21.03], [-0.93, -0.28, 21.03], [-5.96, 1.27, 21.27], [-5.96, -1.56, 21.87], [-10.44, 0.9, 22.25], [-7.43, 0.87, 22.27], [-8.91, 1.76, 22.29], [-4.44, -3.29, 22.57], [-7.43, -3.28, 22.49], [-2.97, -1.67, 22.53], [-1.45, -0.87, 22.69], [-4.51, -0.86, 22.67], [-5.97, 1.52, 23.15], [-5.97, -1.27, 23.71], [-6.91, 0.24, 23.95], [-11.01, 0.33, 23.91], [-5.93, -4.32, 24.02], [-5.93, 2.95, 24.26], [-5.94, -2.63, 24.84], [-7.49, 2.9, 25.08], [-7.36, -3.67, 24.76], [-3.3, -1.38, 24.64], [-9.92, 1.24, 24.99], [-8.08, 1.05, 25.11], [-3.37, -1.81, 37.52], [-2.71, -0.34, 35.34], [-4.28, -0.53, 34.25], [-3.37, -1.82, 33.15], [-2.7, -0.37, 31.05], [-3.33, -1.8, 28.96], [-4.3, -0.56, 27.85], [-2.75, -0.23, 26.8], [-1.14, -0.16, 37.52], [-9.4, -5.29, 35.34], [-2.04, 1.12, 34.25], [-1.14, -0.17, 33.15], [-9.43, -5.32, 31.04], [-1.11, -0.18, 28.89], [-2.04, 1.15, 27.9], [-9.51, -5.27, 26.7], [-3.87, 3.69, 37.52], [-3.2, 5.15, 35.34], [-4.77, 4.96, 34.25], [-3.87, 3.67, 33.15], [-3.21, 5.12, 31.03], [-3.87, 3.7, 28.87], [-4.81, 4.94, 27.73], [-3.28, 5.11, 26.63], [-3.62, 0.94, 37.52], [-2.95, 2.41, 35.34], [-4.53, 2.21, 34.25], [-3.62, 0.93, 33.15], [-2.97, 2.4, 31.03], [-3.62, 0.94, 28.97], [-4.55, 2.21, 27.84], [-3.0, 2.38, 26.62], [-7.84, -5.11, 37.52], [-7.17, -3.64, 35.34], [-8.74, -3.83, 34.25], [-7.84, -5.12, 33.15], [-7.21, -3.69, 31.06], [-7.89, -5.15, 28.91], [-8.76, -3.83, 27.76], [-7.13, -3.66, 26.76], [-10.57, -1.26, 37.52], [-9.9, 0.21, 35.34], [-11.47, 0.02, 34.25], [-10.56, -1.27, 33.15], [-9.94, 0.16, 31.04], [-10.59, -1.28, 28.85], [-11.47, 0.0, 27.68], [-9.78, 0.25, 26.79], [-1.39, 2.59, 37.52], [-9.65, -2.54, 35.34], [-2.29, 3.86, 34.25], [-1.38, 2.58, 33.15], [-9.67, -2.56, 31.04], [-1.38, 2.61, 28.92], [-2.33, 3.88, 27.74], [-9.71, -2.62, 26.59], [-5.61, -3.46, 37.52], [-4.94, -1.99, 35.34], [-6.51, -2.18, 34.25], [-5.6, -3.47, 33.15], [-4.93, -2.03, 31.07], [-5.62, -3.45, 29.03], [-6.53, -2.17, 27.88], [-4.97, -2.14, 26.81], [-8.34, 0.39, 37.52], [-7.67, 1.86, 35.34], [-9.24, 1.67, 34.25], [-8.33, 0.38, 33.15], [-7.67, 1.81, 31.07], [-8.35, 0.33, 29.01], [-9.24, 1.66, 27.95], [-7.65, 1.85, 26.97], [-8.09, -2.36, 37.52], [-7.42, -0.89, 35.34], [-8.99, -1.08, 34.25], [-8.08, -2.37, 33.15], [-7.43, -0.96, 31.06], [-8.12, -2.41, 28.91], [-8.97, -1.12, 27.82], [-7.4, -0.83, 26.78], [-6.1, 2.04, 37.52], [-5.43, 3.5, 35.34], [-7.01, 3.31, 34.25], [-6.1, 2.03, 33.15], [-5.42, 3.49, 31.05], [-6.06, 2.01, 29.01], [-7.01, 3.32, 27.99], [-5.53, 3.43, 26.68], [-5.85, -0.71, 37.52], [-5.19, 0.76, 35.34], [-6.76, 0.57, 34.25], [-5.85, -0.72, 33.15], [-5.19, 0.72, 31.07], [-5.83, -0.74, 28.99], [-6.75, 0.55, 27.94], [-5.17, 0.75, 26.79]], "largest_force_eV_per_A": 0.049}, "notes_on_the_results": {"warnings": ["The slab of MgB₇ carries a field, by which its levels are put 0.28 eV lower at the interface than in its middle. The values are less sure for that.", "Alone, the slab of MgB₇ has states deep in its gap, as a face that isn't fully reconstructed does. Its bare levels, the dipole and the work may therefore be far from a real surface's, and so may the line-up where the crystals hardly bond."]}, "run_times": ["structure search with the learned potential PET-MAD and D3 (288 atoms): 644 s on 16 vCPUs (AMD EPYC).", "r²SCAN+rVV10 potentials and edges of a bulk crystal in our DFT code (32 atoms): 11 s on 16 vCPUs (Intel Xeon).", "HSE06 band edges of a bulk crystal in our DFT code (32 atoms): 22 s on 16 vCPUs (Intel Xeon).", "r²SCAN+rVV10 relaxation of a slab in our DFT code, 3 runs (96 to 288 atoms): 40 to 679 s each on 16 vCPUs (AMD EPYC).", "r²SCAN+rVV10 single point of a slab in our DFT code, 3 runs (96 to 288 atoms): 208 to 628 s each on 16 vCPUs (AMD EPYC, Intel Xeon)."]}